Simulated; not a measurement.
{"series": "Local modes of Sb_Si–N_i in silicon, by charge", "what_changes": "the charge", "about": "These values are gathered from the members' own records, and the series may have further members that aren't given here. A pair of members is compared in the methods that have both. The methods disagree on it if two put it in opposite orders, each by more than any stated margin, and it's otherwise too close to tell if one is within that margin. Signs are counted likewise. A percentage is null where the mean size is within the margin. Agreement between methods doesn't show that they're right.", "quantities": [{"quantity": "the harmonic wavenumber of the highest local vibrational mode of the defect's light atoms and their neighbours, in cm⁻¹", "methods_and_checks": ["Plane-wave PAW DFT in VASP, by finite displacements, in cells of 64 to 224 sites. Each method relaxes the defect itself, on one fixed lattice. A mode counts as local only outside the host's phonon bands, so a defect with none may still vibrate faster than one whose mode lies in a gap between them. Another method's value is for the mode that is highest in r²SCAN, though it may not be that method's own highest. It's r²SCAN's value times their ratio, which may be from a smaller cell or fewer k-points. A small v is a vacancy. For modes of heavier atoms, r²SCAN passed a check against 45 measured lines in semiconductors, with none in an oxide. It found no mode for one. Its harmonic values of the rest were 2.0% off on average and 9% at worst, and its changes between defects in one host were 8% off, with the right sign in 269 of the 270 that were over 3%. HSE06 was about 2% off, and PBEsol and RPBE 3 to 4% too low."], "members": [{"member": "0", "note": "In r²SCAN it lies 94% above the host's phonon bands. The light atom with the largest share is N (80%), which is nearest to Si at 1.71 Å and Si at 1.74 Å.", "r²SCAN": 1005.0, "HSE06": 1023.0, "PBEsol": 973.0, "RPBE": 974.0}, {"member": "+1", "note": "In r²SCAN it lies 73% above the host's phonon bands. The light atom with the largest share is N (77%), which is nearest to Si at 1.73 Å and Si at 1.74 Å.", "r²SCAN": 898.0, "HSE06": 903.0, "PBEsol": 874.0, "RPBE": 872.0}, {"member": "+2", "note": "In r²SCAN it lies 69% above the host's phonon bands. The light atom with the largest share is N (73%), which is nearest to Si at 1.70 Å and Si at 1.75 Å.", "r²SCAN": 877.0, "HSE06": 893.0, "PBEsol": 834.0, "RPBE": 847.0}], "agreement": {"margin": 10.0, "all methods": {"on_each_member's_sign": {"agree": 3, "disagree": 0}, "on_each_pair's_order": {"agree": 2, "disagree": 0, "too_close_to_tell": 1}}, "HSE06 against r²SCAN": {"on_each_member's_sign": {"agree": 3, "disagree": 0}, "on_each_pair's_order": {"agree": 2, "disagree": 0, "too_close_to_tell": 1}, "mean_difference": 13.0, "mean_absolute_difference_as_percent_of_the_mean_size": 1.4, "mean_absolute_difference_in_changes_between_members_as_percent_of_their_mean_size": 10.2}, "PBEsol against r²SCAN": {"on_each_member's_sign": {"agree": 3, "disagree": 0}, "on_each_pair's_order": {"agree": 3, "disagree": 0}, "mean_difference": -33.0, "mean_absolute_difference_as_percent_of_the_mean_size": 3.6, "mean_absolute_difference_in_changes_between_members_as_percent_of_their_mean_size": 14.8}, "RPBE against r²SCAN": {"on_each_member's_sign": {"agree": 3, "disagree": 0}, "on_each_pair's_order": {"agree": 3, "disagree": 0}, "mean_difference": -29.0, "mean_absolute_difference_as_percent_of_the_mean_size": 3.1, "mean_absolute_difference_in_changes_between_members_as_percent_of_their_mean_size": 3.9}}}]}